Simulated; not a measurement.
{"reaction": "Ir(hfac)(CO) + SiH2Cl2 → Ir(SiH2Cl)(hfac)Cl(CO)", "what": "Oxidative addition in the gas: the metal inserts into the Si–Cl bond of SiH2Cl2.", "abbreviations": {"hfac": "hexafluoroacetylacetonate, C5HO2F6"}, "about": "One reaction of two uncharged molecules in the gas. The first is a precursor for atomic layer or chemical vapour deposition, a fragment of one or the product of its earlier exchanges, and the other a co-reactant, etchant, by-product or radical that it may meet. Such reactions run where doses overlap, and are only analogues of those on a surface. The reaction was listed by rule, so the same pair may react faster in another way, and its molecules may never have been made. Each is taken as a monomer, though some, such as BH3 and many of Al's, dimerise. Formulas show which atoms are joined, and no multiple bonds.", "method": {"program": "PySCF 2.15.1, in Gaussian basis sets with density fitting. Elements beyond Kr have scalar-relativistic core potentials, and lighter ones no relativity.", "search": "The learned potential OrbMol-v2 searched each molecule's shapes, conformers and spins. It sought the path from random guesses with the bonds half made, and by drawing the free molecules together, and followed each saddle down on both sides. Isomers of one complex are taken to interconvert freely.", "structures": "The lowest few forms of each molecule and the lowest path's saddles were relaxed in ωB97X-D3(BJ), in def2-TZVP with def2-SVP on C and H. So were that path's intermediates, and the reactants' complex and the deepest one where the potential binds them by over 34 kJ/mol, in one whole spin. That functional also gave the harmonic vibrations (by finite differences), the dipoles, the Mayer bond orders and the Hirshfeld charges, whose free atoms are spherical, spin-restricted Hartree–Fock ones.", "energies": "Single points on those structures in def2-TZVPD, with no counterpoise correction. ωB97M-V is the main method, and each molecule has the spin that is lowest in it. Open shells are unrestricted, and so is a singlet saddle, pair's complex or molecule with a partly filled d shell, where ωB97X-D3(BJ) finds that lower. Those states were tested for stability only in that functional, from which the others start. The d⁰ molecules of Cr, Ru and Os were tested too, unless a doubt says otherwise, but are taken as open shells only where all four functionals prefer that by 8 kJ/mol or more, since exact exchange favours it. Other singlet molecules are restricted and untested. r²SCAN has no exact exchange, and usually puts barriers too low. Spin–orbit coupling is left out, but for the levels of free O, OH and halogen atoms, which are from separate first-order PBE0 runs in our DFT code.", "thermal_terms": "Ideal gases at 1 bar, of rigid rotors with unscaled harmonic vibrations, each in one conformer. The entropy of modes under about 100 cm⁻¹ is damped by Grimme's formula. All the methods share these terms.", "rates": "Transition-state theory from the free reactants over each saddle, with Eckart's tunnelling. That is in series with their meeting, as hard spheres 5 Å across, and with the products' parting, by detailed balance with such a meeting (or for a single product, with its falling apart at kT/h). They're forward rates, in the limit of high pressure, with any complex in a steady state. An error of 10 kJ/mol changes one eightfold at 300 °C. The shared entropies' error can be tenfold too, and isn't in the spread."}, "known_errors": ["Against measurements on small molecules, ωB97M-V missed three of our five marks. Its reaction enthalpies are off by 7 kJ/mol on average (8%) in 27 cases with no transition metal, which passed, and by 20 (24%) in 14 with one, which missed. Its 16 rates of abstraction are off threefold on average, which passed. Its 12 other rates are off twentyfold, and their changes between like cases by 106%, which missed. The worst are its only two of transition metals: Ti(NMe2)4 with NH3 is ten million times too slow, for no known reason, and Fe(CO)4 with H2, which changes spin, 20,000 times too fast. Its 20 activation energies are off by 7 kJ/mol (42%), which missed. In that order CCSD(T), which lacks that Ti case, is off by 6%, 16%, elevenfold, eightfold and 21%. Four more cases have no calculated rate. Nearly all the rates are of silanes and germanes, and none is of Mo, W, Ru, Rh or Ir, nor of an exchange between centres, a silylation, an addition to an oxo or a transfer of O.", "In 47 random cases with a rate, most of them small, a separate search from other random starts gave one over ten times higher in 1 (2%), by 300,000 times, and over ten times lower in 2.", "DFT refines only the potential's lowest saddle for a stage, unless that fails. "], "molecules": {"Ir(hfac)(CO)": {"spin": "singlet", "charges_e": ["Ir +0.16"], "dipole_D": 1.16, "symmetry_number": 1}, "SiH2Cl2": {"spin": "singlet", "reacting_bonds": ["Si–Cl 2.04 Å, order 1.18"], "charges_e": ["Si +0.35"], "dipole_D": 1.23, "symmetry_number": 2}, "Ir(SiH2Cl)(hfac)Cl(CO)": {"spin": "singlet", "reacting_bonds": ["Ir–Si 2.30 Å, order 0.99", "Ir–Cl 2.30 Å, order 0.85"], "charges_e": ["Ir +0.21"], "dipole_D": 1.97, "symmetry_number": 1}}, "the_parted_bond_in_the_product": "Si–Cl 2.99 Å, order 0.15", "reaction_enthalpy_at_298_K_kJ_mol": {"ωB97M-V": -184.9, "PW6B95-D3(BJ)": -179.9, "PBE0-D3(BJ)": -189.3, "r²SCAN-D4": -191.5, "range": "11.6 kJ/mol, 6% of their mean size", "signs": "agree"}, "of_which_zero_point_kJ_mol": 3.5, "reaction_entropy_at_298_K_J_mol_K": -176.3, "ωB97M-V_reaction_free_energy_at_1_bar_kJ_mol": {"100 °C": -118.1, "200 °C": -99.2, "300 °C": -80.4, "400 °C": -61.6}, "paths": [{"whole_spin": "singlet", "tries": 88, "path": "The lowest found. A lower one may exist.", "stages": [{"no_saddle_in_DFT": "On the potential the free reactants can fall together into the product with no barrier. ωB97X-D3(BJ) single points at 24 places on that approach, from +2 to -210 kJ/mol over those molecules in their lowest spins, rise by 4 kJ/mol, so there may be a barrier of up to about that, but a search from their top found no saddle of this reaction."}]}], "rates": {"no_saddle": "The methods enter only by the reaction's free energy, so their agreement says nothing of the rate's error.", "°C": [100, 200, 300, 400], "log10_rate_constant_cm3_per_molecule_and_s": {"hard spheres": [-9.6, -9.6, -9.5, -9.5]}, "ωB97M-V_log10_chance_per_collision": [0.0, 0.0, 0.0, 0.0], "ωB97M-V_limited_at_300_°C_by": "the reactants' meeting, so this is only a ceiling, and the need to line up can make the real rate far lower"}, "doubts": ["A single product has to lose its energy in collisions, so at a reactor's low pressure the rate can be far lower, or the product may fall apart in another way.", "Some of these results are doubtful; see the notes after them."], "notes_on_the_results": {"doubts": ["A stage of the singlet path has no saddle in DFT, and its rate takes that stage to be no bottleneck."]}, "run_times": ["search over shapes, conformers and spins, with the learned potential OrbMol-v2, 3 runs (5 to 22 atoms): 13 to 168 s each on 4 vCPUs (AMD EPYC, Intel Xeon).", "ωB97X-D3(BJ) relaxations and vibrations, and single points in four functionals, in PySCF (17 atoms): 5,385 s on 16 vCPUs (Intel Xeon).", "ωB97X-D3(BJ) relaxations and vibrations, and single points in four functionals, in PySCF (5 atoms): 66 s on 4 vCPUs (AMD EPYC).", "ωB97X-D3(BJ) relaxations and vibrations, and single points in four functionals, in PySCF (22 atoms): 6,010 s on 32 vCPUs (AMD EPYC).", "search for a reaction's path, with the learned potential OrbMol-v2 (22 atoms): 618 s on 16 vCPUs (AMD EPYC).", "ωB97X-D3(BJ) single points along a path, and a saddle search from its top, in PySCF (22 atoms): 6,956 s on 32 vCPUs (AMD EPYC).", "ωB97X-D3(BJ) relaxation of a complex, its vibrations, and single points in four functionals, in PySCF (22 atoms): 13,216 s on 32 vCPUs (Intel Xeon)."]}